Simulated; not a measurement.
{"reaction": "RhF6 + SiH2Cl2 → RhHF5 + SiHCl2F", "what": "Exchange of ligands in the gas: F on Rh changes places with H on the Si of SiH2Cl2.", "about": "One reaction of two uncharged molecules in the gas. The first is a precursor for atomic layer or chemical vapour deposition, a fragment of one or the product of its earlier exchanges, and the other a co-reactant, etchant, by-product or radical that it may meet. Such reactions run where doses overlap, and are only analogues of those on a surface. The reaction was listed by rule, so the same pair may react faster in another way, and its molecules may never have been made. Each is taken as a monomer, though some, such as BH3 and many of Al's, dimerise. Formulas show which atoms are joined, and no multiple bonds.", "method": {"program": "PySCF 2.15.1, in Gaussian basis sets with density fitting. Elements beyond Kr have scalar-relativistic core potentials, and lighter ones no relativity.", "search": "The learned potential OrbMol-v2 searched each molecule's shapes, conformers and spins. It sought the path from random guesses with the bonds half made, and by drawing the free molecules together, and followed each saddle down on both sides. Isomers of one complex are taken to interconvert freely.", "structures": "The lowest few forms of each molecule and the lowest path's saddles were relaxed in ωB97X-D3(BJ), in def2-TZVP with def2-SVP on C and H. So were that path's intermediates, and the reactants' complex and the deepest one where the potential binds them by over 34 kJ/mol, in one whole spin. That functional also gave the harmonic vibrations (by finite differences), the dipoles, the Mayer bond orders and the Hirshfeld charges, whose free atoms are spherical, spin-restricted Hartree–Fock ones.", "energies": "Single points on those structures in def2-TZVPD, with no counterpoise correction. ωB97M-V is the main method, and each molecule has the spin that is lowest in it. Open shells are unrestricted, and so is a singlet saddle, pair's complex or molecule with a partly filled d shell, where ωB97X-D3(BJ) finds that lower. Those states were tested for stability only in that functional, from which the others start. The d⁰ molecules of Cr, Ru and Os were tested too, unless a doubt says otherwise, but are taken as open shells only where all four functionals prefer that by 8 kJ/mol or more, since exact exchange favours it. Other singlet molecules are restricted and untested. r²SCAN has no exact exchange, and usually puts barriers too low. Spin–orbit coupling is left out, but for the levels of free O, OH and halogen atoms, which are from separate first-order PBE0 runs in our DFT code.", "CCSD(T)": "On restricted Hartree–Fock orbitals with a frozen core, in def2-TZVPP, plus MP2's change on going to def2-QZVPP. It isn't extrapolated to a complete basis. Transition metals' outer s and p shells, and the d shells of Ga to Br and In to I, are correlated in these valence bases with no counterpoise correction, which overbinds their saddles and complexes (by up to 26 kJ/mol, or 39%, in a few tests in MP2).", "thermal_terms": "Ideal gases at 1 bar, of rigid rotors with unscaled harmonic vibrations, each in one conformer. The entropy of modes under about 100 cm⁻¹ is damped by Grimme's formula. All the methods share these terms."}, "known_errors": ["Against measurements on small molecules, ωB97M-V missed three of our five marks. Its reaction enthalpies are off by 7 kJ/mol on average (8%) in 27 cases with no transition metal, which passed, and by 20 (24%) in 14 with one, which missed. Its 16 rates of abstraction are off threefold on average, which passed. Its 12 other rates are off twentyfold, and their changes between like cases by 106%, which missed. The worst are its only two of transition metals: Ti(NMe2)4 with NH3 is ten million times too slow, for no known reason, and Fe(CO)4 with H2, which changes spin, 20,000 times too fast. Its 20 activation energies are off by 7 kJ/mol (42%), which missed. In that order CCSD(T), which lacks that Ti case, is off by 6%, 16%, elevenfold, eightfold and 21%. Four more cases have no calculated rate. Nearly all the rates are of silanes and germanes, and none is of Mo, W, Ru, Rh or Ir, nor of an exchange between centres, a silylation, an addition to an oxo or a transfer of O.", "In 47 random cases with a rate, most of them small, a separate search from other random starts gave one over ten times higher in 1 (2%), by 300,000 times, and over ten times lower in 2.", "DFT refines only the potential's lowest saddle for a stage, unless that fails. "], "molecules": {"RhF6": {"spin": "quartet", "reacting_bonds": ["Rh–F 1.81 Å, order 0.90"], "charges_e": ["Rh +1.05"], "dipole_D": 0.0, "symmetry_number": 24}, "SiH2Cl2": {"spin": "singlet", "reacting_bonds": ["Si–H 1.47 Å, order 0.94"], "charges_e": ["Si +0.35"], "dipole_D": 1.23, "symmetry_number": 2}, "RhHF5": {"spin": "quartet", "other_spins_over_it_kJ_mol": {"doublet, as one determinant that mixes spins (⟨S²⟩ is 1.76 in ωB97M-V), so the pure spin's gap can be far from this": {"ωB97M-V": 28.7, "PW6B95-D3(BJ)": 49.9, "PBE0-D3(BJ)": 57.0, "r²SCAN-D4": 146.2}}, "reacting_bonds": ["Rh–H 1.55 Å, order 0.82"], "charges_e": ["Rh +0.92"], "dipole_D": 2.24, "symmetry_number": 1}, "SiHCl2F": {"spin": "singlet", "reacting_bonds": ["Si–F 1.59 Å, order 1.15"], "charges_e": ["Si +0.43"], "dipole_D": 1.05, "symmetry_number": 1}}, "reaction_enthalpy_at_298_K_kJ_mol": {"ωB97M-V": -218.3, "PW6B95-D3(BJ)": -203.0, "PBE0-D3(BJ)": -194.2, "r²SCAN-D4": -164.9, "CCSD(T)": -190.8, "range": "53.4 kJ/mol, 27% of their mean size", "signs": "agree"}, "of_which_zero_point_kJ_mol": -2.3, "reaction_entropy_at_298_K_J_mol_K": 45.9, "ωB97M-V_reaction_free_energy_at_1_bar_kJ_mol": {"100 °C": -235.2, "200 °C": -239.4, "300 °C": -243.7, "400 °C": -247.8}, "paths": [{"whole_spin": "quartet", "tries": 240, "path": "None was found, which doesn't show that the reaction is slow.", "lowest_complexes_found": [{"what": "the reactants' complex", "enthalpy_over_the_free_reactants_at_298_K_kJ_mol": {"ωB97M-V": -21.5, "PW6B95-D3(BJ)": -8.0, "PBE0-D3(BJ)": 10.1, "r²SCAN-D4": 38.8, "range": "60.3 kJ/mol, 308% of their mean size", "signs": "differ"}, "entropy_at_298_K_J_mol_K": -124.9, "parting": ["Rh–F 2.02 Å, order 0.38", "Si–H 1.46 Å, order 0.95"], "forming": ["Rh–H 3.39 Å, order 0.00", "Si–F 2.68 Å, order 0.06"], "other_bonds_between_the_two": ["F–Cl 2.16 Å, order 0.40"], "charge_on_the_first_reactants_atoms_e": -0.44, "spin_on_them": 2.37}]}], "doubts": ["Some of these results are doubtful; see the notes after them."], "notes_on_the_results": {"doubts": ["CCSD(T) is unsure for RhHF5, whose T1 diagnostic is 0.085.", "In ωB97X-D3(BJ) RhHF5 has a doublet form at least 350 kJ/mol lower, in which a new F–H bond has formed and a ligand has left the Rh, so it may not last."]}, "run_times": ["search over shapes, conformers and spins, with the learned potential OrbMol-v2, 4 runs (5 to 7 atoms): 12 to 31 s each on 4 vCPUs (AMD EPYC, Intel Xeon).", "ωB97X-D3(BJ) relaxations and vibrations, and single points in four functionals, in PySCF, 2 runs (7 atoms): 6,149 to 8,030 s each on 16 vCPUs (AMD EPYC).", "ωB97X-D3(BJ) relaxations and vibrations, and single points in four functionals, in PySCF, 2 runs (5 atoms): 66 to 121 s each on 4 vCPUs (AMD EPYC, Intel Xeon).", "search for a reaction's path, with the learned potential OrbMol-v2, 2 runs (12 atoms): 319 to 590 s each on 16 vCPUs (AMD EPYC).", "ωB97X-D3(BJ) relaxation of a complex, its vibrations, and single points in four functionals, in PySCF (12 atoms): 3,242 s on 16 vCPUs (AMD EPYC).", "CCSD(T) in a triple-zeta basis, and MP2 in that and a quadruple-zeta one, in PySCF, 2 runs (7 atoms): 4,445 to 5,362 s each on 16 vCPUs (AMD EPYC).", "CCSD(T) in a triple-zeta basis, and MP2 in that and a quadruple-zeta one, in PySCF, 2 runs (5 atoms): 63 to 154 s each on 4 vCPUs (AMD EPYC)."]}